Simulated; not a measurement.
{"reaction": "NiH(tmeda)Cl + SiH4 → NiH2(tmeda) + SiH3Cl", "what": "Exchange of ligands in the gas: Cl on Ni changes places with H on the Si of SiH4.", "abbreviations": {"tmeda": "tetramethylethylenediamine, C6H16N2"}, "about": "One reaction of two uncharged molecules in the gas. The first is a precursor for atomic layer or chemical vapour deposition, a fragment of one or the product of its earlier exchanges, and the other a co-reactant, etchant, by-product or radical that it may meet. Such reactions run where doses overlap, and are only analogues of those on a surface. The reaction was listed by rule, so the same pair may react faster in another way, and its molecules may never have been made. Each is taken as a monomer, though some, such as BH3 and many of Al's, dimerise. Formulas show which atoms are joined, and no multiple bonds.", "method": {"program": "PySCF 2.15.1, in Gaussian basis sets with density fitting. Elements beyond Kr have scalar-relativistic core potentials, and lighter ones no relativity.", "search": "The learned potential OrbMol-v2 searched each molecule's shapes, conformers and spins. It sought the path from random guesses with the bonds half made, and by drawing the free molecules together, and followed each saddle down on both sides. Isomers of one complex are taken to interconvert freely.", "structures": "The lowest few forms of each molecule and the lowest path's saddles were relaxed in ωB97X-D3(BJ), in def2-TZVP with def2-SVP on C and H. So were that path's intermediates, and the reactants' complex and the deepest one where the potential binds them by over 34 kJ/mol, in one whole spin. That functional also gave the harmonic vibrations (by finite differences), the dipoles, the Mayer bond orders and the Hirshfeld charges, whose free atoms are spherical, spin-restricted Hartree–Fock ones. A structure that is marked as repeated is ωB97X-V's instead, as are its vibrations.", "energies": "Single points on those structures in def2-TZVPD, with no counterpoise correction. ωB97M-V is the main method, and each molecule has the spin that is lowest in it. Open shells are unrestricted, and so is a singlet saddle, pair's complex or molecule with a partly filled d shell, where ωB97X-D3(BJ) finds that lower. Those states were tested for stability only in that functional, from which the others start. The d⁰ molecules of Cr, Ru and Os were tested too, unless a doubt says otherwise, but are taken as open shells only where all four functionals prefer that by 8 kJ/mol or more, since exact exchange favours it. Other singlet molecules are restricted and untested. r²SCAN has no exact exchange, and usually puts barriers too low. Spin–orbit coupling is left out, but for the levels of free O, OH and halogen atoms, which are from separate first-order PBE0 runs in our DFT code.", "thermal_terms": "Ideal gases at 1 bar, of rigid rotors with unscaled harmonic vibrations, each in one conformer. The entropy of modes under about 100 cm⁻¹ is damped by Grimme's formula. All the methods share these terms.", "rates": "Transition-state theory from the free reactants over each saddle, with Eckart's tunnelling. That is in series with their meeting, as hard spheres 5 Å across, and with the products' parting, by detailed balance with such a meeting (or for a single product, with its falling apart at kT/h). They're forward rates, in the limit of high pressure, with any complex in a steady state. An error of 10 kJ/mol changes one eightfold at 300 °C. The shared entropies' error can be tenfold too, and isn't in the spread."}, "known_errors": ["Against measurements on small molecules, ωB97M-V missed three of our five marks. Its reaction enthalpies are off by 7 kJ/mol on average (8%) in 27 cases with no transition metal, which passed, and by 20 (24%) in 14 with one, which missed. Its 16 rates of abstraction are off threefold on average, which passed. Its 12 other rates are off twentyfold, and their changes between like cases by 106%, which missed. The worst are its only two of transition metals: Ti(NMe2)4 with NH3 is ten million times too slow, for no known reason, and Fe(CO)4 with H2, which changes spin, 20,000 times too fast. Its 20 activation energies are off by 7 kJ/mol (42%), which missed. In that order CCSD(T), which lacks that Ti case, is off by 6%, 16%, elevenfold, eightfold and 21%. Four more cases have no calculated rate. Nearly all the rates are of silanes and germanes, and none is of Mo, W, Ru, Rh or Ir, nor of an exchange between centres, a silylation, an addition to an oxo or a transfer of O.", "In 47 random cases with a rate, most of them small, a separate search from other random starts gave one over ten times higher in 1 (2%), by 300,000 times, and over ten times lower in 2.", "DFT refines only the potential's lowest saddle for a stage, unless that fails. "], "molecules": {"NiH(tmeda)Cl": {"spin": "triplet", "other_spins_over_it_kJ_mol": {"singlet": {"ωB97M-V": 5.5, "PW6B95-D3(BJ)": 1.2, "PBE0-D3(BJ)": 8.5, "r²SCAN-D4": -13.3}}, "reacting_bonds": ["Ni–Cl 2.23 Å, order 0.76"], "charges_e": ["Ni +0.18"], "dipole_D": 7.26, "symmetry_number": 1}, "SiH4": {"spin": "singlet", "reacting_bonds": ["Si–H 1.48 Å, order 0.96"], "charges_e": ["Si +0.29"], "dipole_D": 0.0, "symmetry_number": 12}, "NiH2(tmeda)": {"spin": "singlet", "reacting_bonds": ["Ni–H 1.46 Å, order 0.97"], "charges_e": ["Ni -0.15"], "dipole_D": 6.79, "symmetry_number": 2}, "SiH3Cl": {"spin": "singlet", "reacting_bonds": ["Si–Cl 2.05 Å, order 1.13"], "charges_e": ["Si +0.34"], "dipole_D": 1.34, "symmetry_number": 3}}, "reaction_enthalpy_at_298_K_kJ_mol": {"ωB97M-V": 61.2, "PW6B95-D3(BJ)": 63.2, "PBE0-D3(BJ)": 66.2, "r²SCAN-D4": 37.5, "range": "28.7 kJ/mol, 50% of their mean size", "signs": "agree"}, "of_which_zero_point_kJ_mol": 4.6, "reaction_entropy_at_298_K_J_mol_K": -5.9, "ωB97M-V_reaction_free_energy_at_1_bar_kJ_mol": {"100 °C": 63.2, "200 °C": 63.4, "300 °C": 63.6, "400 °C": 63.8}, "paths": [{"whole_spin": "singlet", "tries": 179, "path": "The lowest found. A lower one may exist.", "stages": [{"saddle_between": "the reactants' complex and the products' complex, by descents on the potential, whose saddle is like this one", "imaginary_mode_cm-1": "222i", "enthalpy_over_the_free_reactants_at_298_K_kJ_mol": {"ωB97M-V": 76.1, "PW6B95-D3(BJ)": 70.4, "PBE0-D3(BJ)": 73.1, "r²SCAN-D4": 46.3, "range": "29.8 kJ/mol, 45% of their mean size", "signs": "agree"}, "of_which_zero_point_kJ_mol": 13.0, "entropy_at_298_K_J_mol_K": -177.6, "parting": ["Ni–Cl 2.65 Å, order 0.14", "Si–H 1.80 Å, order 0.33"], "forming": ["Ni–H 1.50 Å, order 0.60", "Si–Cl 2.22 Å, order 0.80"], "other_bonds_between_the_two": ["Ni–Si 2.72 Å, order 0.27"], "charge_on_the_first_reactants_atoms_e": 0.17, "structure_Å": "Ni 0.00 0.00 0.00; C -1.10 1.83 -2.09; H -0.92 1.03 -2.81; H -0.19 2.43 -2.00; H -1.93 2.47 -2.44; N -1.42 1.24 -0.78; C -1.61 2.33 0.20; H -2.47 2.97 -0.08; H -1.78 1.93 1.21; H -0.70 2.94 0.23; C -2.61 0.38 -0.88; H -3.53 0.98 -1.04; H -2.47 -0.27 -1.75; C -2.74 -0.46 0.38; H -3.59 -1.17 0.29; H -2.95 0.18 1.25; N -1.48 -1.19 0.64; C -1.43 -2.44 -0.14; H -2.23 -3.13 0.19; H -1.56 -2.23 -1.21; H -0.45 -2.91 -0.01; C -1.36 -1.51 2.07; H -1.30 -0.58 2.65; H -2.23 -2.10 2.41; H -0.44 -2.08 2.24; Cl 0.76 -1.00 -2.33; H 1.00 -0.78 0.73; Si 2.36 0.20 -1.35; H 2.33 1.50 -2.07; H 3.34 -0.65 -2.11; H 1.10 0.96 -0.32; H 3.14 0.33 -0.09"}]}, {"whole_spin": "triplet", "tries": 160, "path": "The lowest that one search found. A lower one may exist.", "another_search": "Those tries were in two searches, of which the other gave a fall through the same pass as a saddle here, and so only a ceiling on this rate.", "stages": [{"saddle_between": "the reactants' complex and the products' complex, by descents on the potential, whose saddle is like this one", "imaginary_mode_cm-1": "177i", "enthalpy_over_the_free_reactants_at_298_K_kJ_mol": {"ωB97M-V": 86.8, "PW6B95-D3(BJ)": 76.7, "PBE0-D3(BJ)": 75.5, "r²SCAN-D4": 63.7, "range": "23.1 kJ/mol, 31% of their mean size", "signs": "agree"}, "of_which_zero_point_kJ_mol": 7.2, "entropy_at_298_K_J_mol_K": -164.4, "parting": ["Ni–Cl 2.83 Å, order 0.17", "Si–H 1.65 Å, order 0.58"], "forming": ["Ni–H 1.71 Å, order 0.34", "Si–Cl 2.26 Å, order 0.77"], "other_bonds_between_the_two": ["Ni–Si 2.41 Å, order 0.35", "Ni–H 1.88 Å, order 0.19"], "charge_on_the_first_reactants_atoms_e": 0.12, "spin_on_them": 1.85, "structure_Å": "Ni 0.00 0.00 0.00; C 1.77 2.29 -0.63; H 1.12 2.87 0.03; H 1.29 2.25 -1.61; H 2.76 2.78 -0.71; N 1.92 0.93 -0.08; C 2.56 1.01 1.25; H 1.94 1.64 1.91; H 2.62 0.01 1.69; H 3.57 1.45 1.18; C 2.70 0.06 -0.98; H 3.06 -0.79 -0.39; H 3.59 0.59 -1.37; C 1.84 -0.43 -2.13; H 1.45 0.43 -2.70; H 2.44 -1.04 -2.83; N 0.68 -1.19 -1.63; C -0.39 -1.25 -2.64; H -1.25 -1.78 -2.22; H -0.04 -1.78 -3.55; H -0.71 -0.23 -2.89; C 1.07 -2.56 -1.26; H 1.40 -3.13 -2.15; H 0.21 -3.07 -0.80; H 1.87 -2.55 -0.52; Cl 0.66 -1.89 2.00; H -0.81 1.02 -0.87; Si -1.10 -0.48 2.09; H -1.27 -1.01 0.54; H -0.56 0.87 1.57; H -0.79 -0.33 3.55; H -2.60 -0.49 2.16"}]}], "rates": {"whole_spin": "singlet", "°C": [100, 200, 300, 400], "log10_rate_constant_cm3_per_molecule_and_s": {"ωB97M-V": [-26.3, -23.9, -22.4, -21.2], "PW6B95-D3(BJ)": [-25.6, -23.3, -21.8, -20.8], "PBE0-D3(BJ)": [-25.9, -23.6, -22.1, -21.0], "r²SCAN-D4": [-22.2, -20.7, -19.6, -18.9], "range": [4.1, 3.2, 2.8, 2.3]}, "ωB97M-V_log10_chance_per_collision": [-17.0, -14.6, -13.1, -12.0], "ωB97M-V_limited_at_300_°C_by": "a saddle", "ωB97M-V_tunnelling_factor_at_the_highest_saddle": [1.0, 1.0, 1.0, 1.0]}, "doubts": ["Some of these results are doubtful; see the notes after them."], "notes_on_the_results": {"doubts": ["NiH(tmeda)Cl is lower as a singlet in r²SCAN-D4 (13 kJ/mol), but every method's values are for the triplet.", "The rate is the singlet path's, which the reactants in their lowest spins can reach only by a change of spin. That crossing wasn't calculated, and can make it far slower."]}, "run_times": ["search over shapes, conformers and spins, with the learned potential OrbMol-v2, 2 runs (27 atoms): 116 to 168 s each on 16 vCPUs (AMD EPYC).", "ωB97X-D3(BJ) relaxations and vibrations, and single points in four functionals, in PySCF (27 atoms): 5,144 s on 16 vCPUs (AMD EPYC).", "search over shapes, conformers and spins, with the learned potential OrbMol-v2, 2 runs (5 atoms): 12 to 13 s each on 4 vCPUs (AMD EPYC, Intel Xeon).", "ωB97X-D3(BJ) relaxations and vibrations, and single points in four functionals, in PySCF, 2 runs (5 atoms): 24 to 37 s each on 4 vCPUs (AMD EPYC).", "ωB97X-D3(BJ) relaxations and vibrations, and single points in four functionals, in PySCF (27 atoms): 5,096 s on 8 vCPUs (AMD EPYC).", "search for a reaction's path, with the learned potential OrbMol-v2, 4 runs (32 atoms): 1,312 to 2,532 s each on 16 vCPUs (AMD EPYC, Intel Xeon).", "ωB97X-D3(BJ) saddle search and vibrations, and single points in four functionals, in PySCF, 2 runs (32 atoms): 6,181 to 10,114 s each on 16 vCPUs (AMD EPYC).", "ωB97X-D3(BJ) relaxation of a complex, its vibrations, and single points in four functionals, in PySCF, 2 runs (32 atoms): 9,085 to 14,754 s each on 16 vCPUs (AMD EPYC, Intel Xeon).", "ωB97X-V relaxation of a complex, its vibrations, and single points in four functionals, in PySCF, 2 runs (32 atoms): 8,476 to 8,711 s each on 32 vCPUs (AMD EPYC).", "ωB97X-D3(BJ) single points along a path, in PySCF (32 atoms): 4,413 s on 16 vCPUs (AMD EPYC)."]}